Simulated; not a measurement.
{"material": "Fm-3m VN(100) on P4/nmm SnO(001)", "family": "metals on semiconductors and insulators", "design": {"substrate": "SnO", "film": "VN", "fit": 1}, "method": "One abrupt interface between two stoichiometric slabs in vacuum, at 0 K, with the film strained to the substrate. Indices are on the axes of each space group's standard setting. Each crystal was relaxed beforehand in r²SCAN+rVV10 in VASP. The learned potential PET-MAD ranked its faces and endings, and with D3 chose the arrangement, and but for magnetic metals and some other magnets set the film's thinning and inner displacements and each slab's far face, which DFT holds as they are. r²SCAN+rVV10 in our DFT code (PAW, 480 eV, dipole correction) relaxed up to 6 Å on each side of the interface, and the same atoms of each slab alone, for up to three pairs of endings. The values are those of the pair with the highest work of separation less the cost of its two cuts, which is the potential's less what the bare slabs gain in DFT. Band edges are those of the unstrained bulk crystals in HSE06, plus any spin–orbit shift from r²SCAN in VASP, lined up by the atoms' potentials in each slab's middle, and followed to the interface along any field there.", "check_against_measurements": {"summary": "The barriers were compared with published measurements on 249 pairs, whatever face was measured and with a pair's two barriers related by its measured gap, and were 0.45 eV off for electrons and 0.53 for holes (root mean square), with the largest misses on wide gaps. Their differences between two substrates under one metal beat predicting none, though for electrons only narrowly without the gaps of over 5 eV, but those between two metals on one substrate didn't: they were 0.44 eV off against 0.38, though 70% of those measured at 0.2 eV or more had the right sign. The works were compared with those of 62 pairs, mostly from liquid drops on ceramics or glass and then raised by 28% (the median by which the solid metals' calculated surface energies exceed their liquids' measured surface tensions), and were 0.76 J/m² too high on average, most of all on nitrides, SiC and diamond, and their differences were worse than predicting none (1.04 against 0.54 J/m²). The dipole is unchecked. Where two metals' barriers were calculated to differ by 0.65 eV or more, the measured difference was typically a third of that, so a ranking of metals is the calculation's, and may not hold in real contacts. The 25 electron barriers that were calculated at 0.6 eV or less, with 1.5 eV or more for holes, were 0.5 eV too low on average. About a fifth of the library was added after this comparison: most of its magnets, ordered alloys and semimetals, every crystal of over 24 atoms, and those with Pr, Nd or a noble gas. Eleven electron barriers with those metals, seven of them Cr's, were then 0.77 eV off, or 0.43 without Cr on BN, which was 2.2 eV too low. Three more were stopped unfinished.", "properties": {"electron barrier": {"bar": "missed, with an error in a change of substrate of 0.63 eV, against a bar of 0.40 and 1.31 for predicting no change", "least_change_taken_as_resolved": "0.65 eV"}, "hole barrier": {"bar": "missed, with an error in a change of substrate of 0.80 eV, against a bar of 0.40 and 1.71 for predicting no change", "least_change_taken_as_resolved": "0.8 eV"}}, "failed": {"a barrier's change between two metals on one substrate": "an error of 0.44 eV, against a bar of 0.40 and 0.38 for predicting no change", "work of separation": "an error in a change of 1.04 J/m², against a bar of 0.45 and 0.54 for predicting no change"}}, "known_limit": "Against measurements of liquid metals on crystals with a gap, this method's works of separation did worse than predicting no change. They are those of ideal, clean faces, and can be many times the measured ones, above all on diamond, SiC and nitrides.", "warnings": ["VN is taken to have no magnetic order, and so has no spin here, whether or not r²SCAN would give it a moment.", "Nothing tests how far the two crystals would react in time, or whether this interface could be grown. Other faces, endings or oxygen contents can give very different values."], "caution": "Some of these results are doubtful; see the notes after them.", "substrate": {"formula": "SnO", "space_group": "P4/nmm", "lattice_lengths_A": [3.797, 3.797, 4.771], "face": "(001)", "cells_in_the_ending": 1, "outer_planes_before_relaxing": "Sn, O₂ at 1.2 Å, Sn at 2.3 Å", "on_the_relaxed_bare_face": "each element's outermost atom lies at a depth of 0.0 Å for Sn and 1.2 Å for O", "hse06_gap_eV": 0.24, "r2scan_rvv10_gap_without_spin_orbit_coupling_eV": -0.01, "spin_orbit_coupling_included": true, "bare_ionisation_energy_eV": 4.37, "bare_electron_affinity_eV": 4.13}, "film": {"formula": "VN", "space_group": "Fm-3m", "lattice_lengths_A": [4.099, 4.099, 4.099], "face": "(100)", "cells_in_the_ending": 1, "outer_planes_before_relaxing": "VN, VN at 2.0 Å", "on_the_relaxed_bare_face": "each element's outermost atom lies at a depth of 0.0 Å for N and 0.3 Å for V", "note": "The lattice lengths are the unstrained crystal's, and the bare levels the strained film's.", "bare_work_function_eV": 3.77}, "fit": "9 cells of VN(100) on 5 of SnO(001), with [01-1] along [120], in 72.1 Å² and 208 atoms; the film is strained by −2.4% and −2.4% in the plane and +1.6% along its normal", "values": {"electron_barrier_eV": -0.21, "hole_barrier_eV": 0.45, "work_of_separation_J_per_m2": 0.39, "shortest_distance_across_A": 3.3, "interface_dipole_eV": -0.15}, "standard_errors": {"electron_barrier_eV": 0.21, "hole_barrier_eV": 0.21, "interface_dipole_eV": 0.21}, "definitions": {"electron_barrier_eV": "The substrate's conduction edge less the Fermi level.", "hole_barrier_eV": "The Fermi level less the substrate's valence edge.", "work_of_separation_J_per_m2": "The energy to part the interface into two relaxed slabs, with the film still strained.", "shortest_distance_across_A": "The shortest distance between an atom of the substrate and one of the film.", "interface_dipole_eV": "How far joining raises the film's levels against the substrate's, from where a common vacuum level puts them.", "standard_errors": "Rough allowances for tied endings, a field in a slab, charge in r²SCAN's bands or a semimetal's gap on the k-mesh. They aren't statistical, and leave out the method's own error."}, "search": ["the learned potential PET-MAD, with D3's dispersion, relaxed 32 placings, and has a work of separation of 0.57 J/m² for this one", "SnO ends, before relaxing and in one cell of its face, in Sn, O₂ at 1.2 Å, Sn at 2.3 Å", "VN ends, before relaxing and in one cell of its face, in VN, VN at 2.0 Å"], "other_endings": [], "bonding": "shortest distance across 3.30 Å (N–Sn, the film's atom first); contacts within 1.17 times their covalent radii and 0.7 Å of both atoms' shortest: V–Sn 1.4 per nm² at 3.34 Å", "structure": {"cell_A": [[3.797, 7.594, 0.0], [-7.594, 3.797, 0.0], [0.0, 0.0, 50.4]], "symbols": "Sn O O Sn Sn O O Sn Sn O O Sn Sn O O Sn Sn O O Sn Sn O O Sn Sn O O Sn Sn O O Sn Sn O O Sn Sn O O Sn Sn O O Sn Sn O O Sn Sn O O Sn Sn O O Sn Sn O O Sn Sn O O Sn Sn O O Sn Sn O O Sn Sn O O Sn Sn O O Sn Sn O O Sn Sn O O Sn Sn O O Sn Sn O O Sn Sn O O Sn V N V N V N V N V N V N V N V N V N V N V N V N V N V N V N V N V N V N V N V N V N V N V N V N V N V N V N V N V N V N V N V N V N V N V N V N V N V N V N V N V N V N V N V N V N V N V N V N V N V N V N V N V N V N", "substrate_atoms": 100, "positions_from_the_learned_potential_A": [[-3.8, 5.7, 7.5], [-3.8, 3.8, 8.66], [-1.9, 5.7, 8.66], [-1.9, 3.8, 9.81], [-3.8, 5.7, 12.4], [-3.8, 3.8, 13.55], [-1.9, 5.7, 13.55], [-1.9, 3.8, 14.71], [-3.8, 5.7, 17.17], [-3.8, 3.8, 18.32], [-1.9, 5.7, 18.32], [-1.9, 3.8, 19.48], [-3.8, 5.7, 21.94], [-3.8, 3.8, 23.1], [-1.9, 5.7, 23.1], [-1.9, 3.8, 24.25], [-3.81, 5.67, 26.88], [-3.79, 3.76, 28.07], [-1.92, 5.69, 28.06], [-1.88, 3.79, 29.21], [-3.8, 9.5, 7.5], [-3.8, 7.6, 8.66], [-1.9, 9.5, 8.66], [-1.9, 7.6, 9.81], [-3.8, 9.49, 12.4], [-3.8, 7.59, 13.55], [-1.9, 9.49, 13.55], [-1.9, 7.59, 14.71], [-3.8, 9.49, 17.17], [-3.8, 7.59, 18.32], [-1.9, 9.49, 18.32], [-1.9, 7.59, 19.48], [-3.8, 9.49, 21.94], [-3.8, 7.59, 23.1], [-1.9, 9.49, 23.1], [-1.9, 7.59, 24.25], [-3.79, 9.48, 26.78], [-3.82, 7.6, 27.96], [-1.9, 9.45, 27.96], [-1.93, 7.6, 29.15], [-0.0, 1.9, 7.5], [-0.01, 0.0, 8.66], [-5.7, 5.7, 8.66], [-5.7, 3.8, 9.81], [-0.0, 1.9, 12.4], [0.0, 0.0, 13.55], [-5.7, 5.7, 13.55], [-5.7, 3.8, 14.71], [-0.0, 1.9, 17.17], [0.0, 0.0, 18.32], [-5.7, 5.7, 18.32], [-5.7, 3.8, 19.48], [-0.0, 1.9, 21.94], [0.0, 0.0, 23.1], [-5.7, 5.7, 23.1], [-5.7, 3.8, 24.25], [0.03, 1.91, 26.86], [-7.55, 3.78, 27.95], [-5.69, 5.69, 28.09], [-5.71, 3.74, 29.15], [-0.0, 5.7, 7.5], [-0.01, 3.8, 8.66], [1.89, 5.7, 8.66], [1.89, 3.8, 9.81], [-0.0, 5.7, 12.4], [-0.0, 3.8, 13.55], [1.9, 5.7, 13.55], [1.9, 3.8, 14.71], [-0.0, 5.7, 17.17], [-0.0, 3.8, 18.32], [1.9, 5.7, 18.32], [1.9, 3.8, 19.48], [-0.0, 5.7, 21.94], [-0.0, 3.8, 23.1], [1.9, 5.7, 23.1], [1.9, 3.8, 24.25], [-0.01, 5.71, 26.86], [0.01, 3.82, 28.04], [1.91, 5.72, 27.94], [1.91, 3.84, 29.14], [-3.8, 1.9, 7.5], [-0.01, 7.6, 8.66], [-1.9, 1.9, 8.66], [1.89, 7.6, 9.81], [-0.0, 9.49, 12.4], [-0.0, 7.59, 13.55], [-1.9, 1.9, 13.55], [1.9, 7.59, 14.71], [-0.0, 9.49, 17.17], [-0.0, 7.59, 18.32], [-1.9, 1.9, 18.32], [1.9, 7.59, 19.48], [-0.0, 9.49, 21.94], [-0.0, 7.59, 23.1], [-1.9, 1.9, 23.1], [1.9, 7.59, 24.25], [0.03, 9.48, 26.87], [0.01, 7.59, 28.06], [-1.86, 1.9, 28.04], [1.96, 7.58, 29.13], [-3.56, 9.54, 42.63], [3.41, 7.64, 42.9], [2.15, 5.11, 40.82], [-3.55, 9.54, 40.67], [-3.55, 9.54, 38.62], [2.14, 5.11, 38.62], [1.91, 5.22, 36.69], [-3.74, 9.63, 36.53], [-3.72, 9.64, 34.35], [1.99, 5.21, 34.53], [1.95, 5.12, 32.55], [-3.73, 9.61, 32.33], [-6.09, 4.48, 42.63], [0.87, 2.58, 42.9], [3.41, 7.64, 40.82], [-6.08, 4.48, 40.67], [-6.09, 4.48, 38.62], [3.41, 7.64, 38.62], [3.23, 7.78, 36.69], [-6.23, 4.51, 36.52], [-6.19, 4.48, 34.36], [3.27, 7.72, 34.53], [3.18, 7.72, 32.54], [-6.28, 4.57, 32.32], [-4.82, 7.01, 42.63], [2.14, 5.11, 42.9], [0.88, 2.58, 40.82], [-4.82, 7.01, 40.67], [-4.82, 7.01, 38.62], [0.88, 2.58, 38.62], [0.66, 2.58, 36.69], [-5.02, 7.09, 36.52], [-5.05, 7.11, 34.36], [0.7, 2.59, 34.52], [0.73, 2.69, 32.54], [-4.96, 7.07, 32.33], [-1.03, 8.27, 42.63], [-1.66, 10.17, 42.9], [-2.92, 7.64, 40.82], [-1.02, 8.27, 40.67], [-1.02, 8.28, 38.62], [-2.92, 7.64, 38.62], [-3.15, 7.74, 36.69], [-1.2, 8.29, 36.52], [-1.21, 8.25, 34.36], [-3.12, 7.72, 34.52], [-3.03, 7.7, 32.54], [-1.18, 8.37, 32.32], [-3.56, 3.21, 42.63], [-4.19, 5.11, 42.9], [-1.65, 10.17, 40.82], [-3.55, 3.21, 40.67], [-3.55, 3.21, 38.62], [-1.66, 10.17, 38.62], [-1.83, 10.19, 36.68], [-3.73, 3.31, 36.51], [-3.74, 3.3, 34.33], [-1.8, 10.18, 34.52], [-1.83, 10.31, 32.53], [-3.73, 3.27, 32.27], [-2.29, 5.74, 42.63], [-2.92, 7.64, 42.9], [-4.18, 5.11, 40.82], [-2.28, 5.74, 40.67], [-2.29, 5.74, 38.62], [-4.19, 5.11, 38.62], [-4.38, 5.23, 36.69], [-2.46, 5.83, 36.51], [-2.42, 5.86, 34.34], [-4.33, 5.21, 34.52], [-4.38, 5.16, 32.55], [-2.47, 5.81, 32.28], [1.5, 7.01, 42.63], [0.87, 8.91, 42.9], [-0.39, 6.38, 40.82], [1.51, 7.01, 40.67], [1.51, 7.01, 38.62], [-0.39, 6.38, 38.62], [-0.56, 6.39, 36.68], [1.34, 7.11, 36.53], [1.39, 7.13, 34.37], [-0.51, 6.4, 34.53], [-0.6, 6.47, 32.55], [1.31, 7.06, 32.35], [-1.03, 1.95, 42.63], [-1.66, 3.84, 42.9], [0.88, 8.91, 40.82], [-1.02, 1.94, 40.67], [-1.02, 1.95, 38.62], [0.88, 8.91, 38.62], [0.62, 9.03, 36.69], [-1.23, 2.03, 36.51], [-1.22, 1.99, 34.34], [0.68, 8.98, 34.52], [0.72, 8.96, 32.55], [-1.19, 2.01, 32.29], [0.24, 4.48, 42.63], [-0.39, 6.38, 42.9], [-1.65, 3.84, 40.82], [0.25, 4.48, 40.67], [0.24, 4.48, 38.62], [-1.66, 3.85, 38.62], [-1.86, 3.96, 36.67], [0.08, 4.5, 36.51], [0.13, 4.49, 34.34], [-1.81, 3.92, 34.48], [-1.86, 3.9, 32.5], [0.06, 4.55, 32.3]], "relaxed_positions_A": [[-3.8, 5.7, 7.5], [-3.8, 3.8, 8.66], [-1.9, 5.7, 8.66], [-1.9, 3.8, 9.81], [-3.8, 5.7, 12.4], [-3.8, 3.8, 13.55], [-1.9, 5.7, 13.55], [-1.9, 3.8, 14.71], [-3.8, 5.7, 17.17], [-3.8, 3.8, 18.32], [-1.9, 5.7, 18.32], [-1.9, 3.8, 19.48], [-3.8, 5.7, 21.94], [-3.8, 3.8, 23.1], [-1.9, 5.7, 23.1], [-1.9, 3.8, 24.25], [-3.82, 5.68, 26.75], [-3.79, 3.77, 27.91], [-1.92, 5.7, 27.9], [-1.89, 3.8, 29.05], [-3.8, 9.5, 7.5], [-3.8, 7.6, 8.66], [-1.9, 9.5, 8.66], [-1.9, 7.6, 9.81], [-3.8, 9.49, 12.4], [-3.8, 7.59, 13.55], [-1.9, 9.49, 13.55], [-1.9, 7.59, 14.71], [-3.8, 9.49, 17.17], [-3.8, 7.59, 18.32], [-1.9, 9.49, 18.32], [-1.9, 7.59, 19.48], [-3.8, 9.49, 21.94], [-3.8, 7.59, 23.1], [-1.9, 9.49, 23.1], [-1.9, 7.59, 24.25], [-3.8, 9.49, 26.68], [-3.83, 7.6, 27.84], [-1.91, 9.47, 27.83], [-1.94, 7.61, 29.03], [-0.0, 1.9, 7.5], [-0.01, 0.0, 8.66], [-5.7, 5.7, 8.66], [-5.7, 3.8, 9.81], [0.0, 1.9, 12.4], [0.0, 0.0, 13.55], [-5.7, 5.7, 13.55], [-5.7, 3.8, 14.71], [0.0, 1.9, 17.17], [0.0, 0.0, 18.32], [-5.7, 5.7, 18.32], [-5.7, 3.8, 19.48], [0.0, 1.9, 21.94], [0.0, 0.0, 23.1], [-5.7, 5.7, 23.1], [-5.7, 3.8, 24.25], [0.02, 1.91, 26.74], [-7.57, 3.79, 27.83], [-5.7, 5.69, 27.93], [-5.7, 3.75, 29.03], [-0.0, 5.7, 7.5], [-0.01, 3.8, 8.66], [1.89, 5.7, 8.66], [1.89, 3.8, 9.81], [0.0, 5.7, 12.4], [0.0, 3.8, 13.55], [1.9, 5.7, 13.55], [1.9, 3.8, 14.71], [0.0, 5.7, 17.17], [0.0, 3.8, 18.32], [1.9, 5.7, 18.32], [1.9, 3.8, 19.48], [0.0, 5.7, 21.94], [0.0, 3.8, 23.1], [1.9, 5.7, 23.1], [1.9, 3.8, 24.25], [-0.01, 5.72, 26.74], [-0.0, 3.82, 27.89], [1.9, 5.72, 27.84], [1.9, 3.84, 29.03], [-3.8, 1.9, 7.5], [-0.01, 7.6, 8.66], [-1.9, 1.9, 8.66], [1.89, 7.6, 9.81], [0.0, 9.49, 12.4], [0.0, 7.59, 13.55], [-1.9, 1.9, 13.55], [1.9, 7.59, 14.71], [0.0, 9.49, 17.17], [0.0, 7.59, 18.32], [-1.9, 1.9, 18.32], [1.9, 7.59, 19.48], [0.0, 9.49, 21.94], [0.0, 7.59, 23.1], [-1.9, 1.9, 23.1], [1.9, 7.59, 24.25], [0.02, 9.48, 26.75], [0.0, 7.6, 27.92], [-1.87, 1.91, 27.9], [1.95, 7.59, 29.03], [-3.73, 9.6, 42.58], [3.24, 7.7, 42.86], [1.98, 5.17, 40.78], [-3.72, 9.6, 40.63], [-3.72, 9.6, 38.58], [1.97, 5.17, 38.58], [1.96, 5.17, 36.62], [-3.73, 9.61, 36.45], [-3.73, 9.6, 34.27], [1.97, 5.18, 34.42], [1.98, 5.15, 32.45], [-3.73, 9.61, 32.18], [-6.26, 4.54, 42.58], [0.71, 2.64, 42.86], [3.24, 7.7, 40.78], [-6.25, 4.54, 40.63], [-6.25, 4.54, 38.58], [3.24, 7.7, 38.58], [3.24, 7.72, 36.62], [-6.25, 4.54, 36.45], [-6.25, 4.53, 34.27], [3.24, 7.71, 34.42], [3.21, 7.7, 32.45], [-6.27, 4.56, 32.2], [-4.99, 7.07, 42.58], [1.97, 5.17, 42.86], [0.71, 2.64, 40.78], [-4.98, 7.07, 40.63], [-4.99, 7.07, 38.58], [0.71, 2.64, 38.58], [0.7, 2.64, 36.62], [-4.99, 7.07, 36.45], [-4.99, 7.08, 34.27], [0.7, 2.64, 34.41], [0.69, 2.64, 32.46], [-4.98, 7.06, 32.21], [-1.19, 8.34, 42.58], [-1.82, 10.23, 42.86], [-3.08, 7.7, 40.78], [-1.19, 8.33, 40.63], [-1.19, 8.34, 38.58], [-3.09, 7.7, 38.58], [-3.09, 7.71, 36.62], [-1.19, 8.34, 36.45], [-1.2, 8.34, 34.27], [-3.1, 7.71, 34.41], [-3.06, 7.71, 32.44], [-1.18, 8.35, 32.2], [-3.73, 3.27, 42.58], [-4.36, 5.17, 42.86], [-1.82, 10.23, 40.78], [-3.72, 3.27, 40.63], [-3.72, 3.27, 38.58], [-1.82, 10.24, 38.58], [-1.82, 10.24, 36.62], [-3.72, 3.28, 36.44], [-3.72, 3.27, 34.25], [-1.83, 10.23, 34.41], [-1.83, 10.27, 32.44], [-3.73, 3.28, 32.16], [-2.46, 5.8, 42.58], [-3.09, 7.7, 42.86], [-4.35, 5.17, 40.78], [-2.45, 5.8, 40.63], [-2.46, 5.81, 38.58], [-4.35, 5.17, 38.58], [-4.36, 5.17, 36.62], [-2.46, 5.8, 36.44], [-2.46, 5.81, 34.25], [-4.36, 5.17, 34.4], [-4.34, 5.18, 32.46], [-2.46, 5.81, 32.16], [1.34, 7.07, 42.58], [0.71, 8.97, 42.86], [-0.55, 6.44, 40.78], [1.35, 7.07, 40.63], [1.34, 7.07, 38.58], [-0.56, 6.44, 38.58], [-0.56, 6.44, 36.62], [1.34, 7.07, 36.46], [1.35, 7.07, 34.28], [-0.56, 6.44, 34.41], [-0.57, 6.42, 32.46], [1.32, 7.06, 32.22], [-1.19, 2.01, 42.58], [-1.82, 3.91, 42.86], [0.71, 8.97, 40.78], [-1.19, 2.01, 40.63], [-1.19, 2.01, 38.58], [0.71, 8.97, 38.58], [0.7, 8.97, 36.62], [-1.2, 2.01, 36.44], [-1.19, 2.01, 34.25], [0.71, 8.97, 34.41], [0.7, 8.99, 32.46], [-1.2, 2.0, 32.16], [0.07, 4.54, 42.58], [-0.56, 6.44, 42.86], [-1.82, 3.91, 40.78], [0.08, 4.54, 40.63], [0.08, 4.54, 38.58], [-1.82, 3.91, 38.58], [-1.83, 3.91, 36.62], [0.07, 4.54, 36.44], [0.07, 4.55, 34.26], [-1.83, 3.91, 34.38], [-1.83, 3.9, 32.39], [0.08, 4.54, 32.16]], "largest_force_eV_per_A": 0.059}, "notes_on_the_results": {"warnings": ["r²SCAN all but closes SnO's gap, so its edges are less sure.", "The Fermi level has reached r²SCAN's own conduction band, whose carriers hold it back, so the barriers are less sure. The edges are read just behind the relaxed atoms.", "A negative barrier's size isn't reliable, since the edges were corrected after the charge had settled, and the k-mesh misses the band's extremum. It means that there is little or no barrier, and that the other is about the gap."]}, "run_times": ["structure search with the learned potential PET-MAD and D3 (208 atoms): 732 s on 16 vCPUs (AMD EPYC).", "r²SCAN+rVV10 potentials and edges of a bulk crystal in our DFT code (4 atoms): 7 s on 16 vCPUs (Intel Xeon).", "HSE06 band edges of a bulk crystal in our DFT code (4 atoms): 8 s on 16 vCPUs (AMD EPYC).", "r²SCAN+rVV10 relaxation of a slab in our DFT code, 4 runs (100 to 208 atoms): 155 to 3,745 s each on 16 vCPUs (Intel Xeon).", "r²SCAN+rVV10 single point of a slab in our DFT code (208 atoms): 618 s on 60 vCPUs (AMD EPYC).", "r²SCAN+rVV10 single point of a slab in our DFT code, 2 runs (100 to 108 atoms): 166 to 195 s each on 16 vCPUs (Intel Xeon)."]}